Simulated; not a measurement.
{"material": "Cmcm ScSi(111) on I-42m Ag₂ZnSnS₄(103)", "family": "metals on semiconductors and insulators", "design": {"substrate": "Ag2ZnSnS4", "film": "ScSi", "fit": 1}, "method": "One abrupt interface between two stoichiometric slabs in vacuum, at 0 K, with the film strained to the substrate. Indices are on the axes of each space group's standard setting. Each crystal was relaxed beforehand in r²SCAN+rVV10 in VASP. The learned potential PET-MAD ranked its faces and endings, and with D3 chose the arrangement, and but for magnetic metals and some other magnets set the film's thinning and inner displacements and each slab's far face, which DFT holds as they are. r²SCAN+rVV10 in our DFT code (PAW, 480 eV, dipole correction) relaxed up to 6 Å on each side of the interface, and the same atoms of each slab alone, for up to three pairs of endings. The values are those of the pair with the highest work of separation less the cost of its two cuts, which is the potential's less what the bare slabs gain in DFT. Band edges are those of the unstrained bulk crystals in HSE06, plus any spin–orbit shift from r²SCAN in VASP, lined up by the atoms' potentials in each slab's middle, and followed to the interface along any field there.", "check_against_measurements": {"summary": "The barriers were compared with published measurements on 249 pairs, whatever face was measured and with a pair's two barriers related by its measured gap, and were 0.45 eV off for electrons and 0.53 for holes (root mean square), with the largest misses on wide gaps. Their differences between two substrates under one metal beat predicting none, though for electrons only narrowly without the gaps of over 5 eV, but those between two metals on one substrate didn't: they were 0.44 eV off against 0.38, though 70% of those measured at 0.2 eV or more had the right sign. The works were compared with those of 62 pairs, mostly from liquid drops on ceramics or glass and then raised by 28% (the median by which the solid metals' calculated surface energies exceed their liquids' measured surface tensions), and were 0.76 J/m² too high on average, most of all on nitrides, SiC and diamond, and their differences were worse than predicting none (1.04 against 0.54 J/m²). The dipole is unchecked. Where two metals' barriers were calculated to differ by 0.65 eV or more, the measured difference was typically a third of that, so a ranking of metals is the calculation's, and may not hold in real contacts. The 25 electron barriers that were calculated at 0.6 eV or less, with 1.5 eV or more for holes, were 0.5 eV too low on average. About a fifth of the library was added after this comparison: most of its magnets, ordered alloys and semimetals, every crystal of over 24 atoms, and those with Pr, Nd or a noble gas. Eleven electron barriers with those metals, seven of them Cr's, were then 0.77 eV off, or 0.43 without Cr on BN, which was 2.2 eV too low. Three more were stopped unfinished.", "properties": {"electron barrier": {"bar": "missed, with an error in a change of substrate of 0.63 eV, against a bar of 0.40 and 1.31 for predicting no change", "least_change_taken_as_resolved": "0.65 eV"}, "hole barrier": {"bar": "missed, with an error in a change of substrate of 0.80 eV, against a bar of 0.40 and 1.71 for predicting no change", "least_change_taken_as_resolved": "0.8 eV"}}, "failed": {"a barrier's change between two metals on one substrate": "an error of 0.44 eV, against a bar of 0.40 and 0.38 for predicting no change", "work of separation": "an error in a change of 1.04 J/m², against a bar of 0.45 and 0.54 for predicting no change"}}, "known_limit": "Against measurements of liquid metals on crystals with a gap, this method's works of separation did worse than predicting no change. They are those of ideal, clean faces, and can be many times the measured ones, above all on diamond, SiC and nitrides. Our DFT code often warns that a k-mesh, which is shifted off Γ, lacks the crystal's symmetry. For 107 bulk crystals with that warning, the HSE06 gaps were within 0.1 eV of VASP's. Its effect on the slabs is untested.", "warnings": ["Nothing tests how far the two crystals would react in time, or whether this interface could be grown. Other faces, endings or oxygen contents can give very different values."], "caution": "Some of these results are doubtful; see the notes after them.", "substrate": {"formula": "Ag2ZnSnS4", "space_group": "I-42m", "lattice_lengths_A": [5.451, 5.451, 12.152], "face": "(103)", "cells_in_the_ending": 1, "outer_planes_before_relaxing": "SnS, S at 0.6 Å, Ag at 1.1 Å, S at 1.6 Å", "on_the_relaxed_bare_face": "each element's outermost atom lies at a depth of 0.0 Å for S, 0.9 Å for Sn, 1.6 Å for Ag and 1.8 Å for Zn", "hse06_gap_eV": 1.32, "r2scan_rvv10_gap_without_spin_orbit_coupling_eV": 0.64, "spin_orbit_coupling_included": true, "bare_ionisation_energy_eV": 6.16, "bare_electron_affinity_eV": 4.83}, "film": {"formula": "ScSi", "space_group": "Cmcm", "lattice_lengths_A": [3.986, 9.885, 3.663], "face": "(111)", "cells_in_the_ending": 1, "outer_planes_before_relaxing": "ScSi, ScSi at 0.8 Å, ScSi at 2.7 Å", "on_the_relaxed_bare_face": "each element's outermost atom lies at a depth of 0.0 Å for Si and 0.3 Å for Sc", "note": "The lattice lengths are the unstrained crystal's, and the bare levels the strained film's.", "bare_work_function_eV": 4.11}, "fit": "2 cells of ScSi(111) on 1 of Ag₂ZnSnS₄(103), with [10-1] along [010], in 55.5 Å² and 96 atoms; the film is strained by +1.4% and −1.2% in the plane and +0.1% along its normal", "values": {"electron_barrier_eV": 0.85, "hole_barrier_eV": 0.48, "work_of_separation_J_per_m2": 1.72, "shortest_distance_across_A": 2.19, "interface_dipole_eV": -1.57}, "standard_errors": {"work_of_separation_J_per_m2": 0.06, "electron_barrier_eV": 0.27, "hole_barrier_eV": 0.27, "interface_dipole_eV": 0.3, "shortest_distance_across_A": 0.03}, "definitions": {"electron_barrier_eV": "The substrate's conduction edge less the Fermi level.", "hole_barrier_eV": "The Fermi level less the substrate's valence edge.", "work_of_separation_J_per_m2": "The energy to part the interface into two relaxed slabs, with the film still strained.", "shortest_distance_across_A": "The shortest distance between an atom of the substrate and one of the film.", "interface_dipole_eV": "How far joining raises the film's levels against the substrate's, from where a common vacuum level puts them.", "standard_errors": "Rough allowances for tied endings, a field in a slab, charge in r²SCAN's bands or a semimetal's gap on the k-mesh. They aren't statistical, and leave out the method's own error."}, "search": ["the learned potential PET-MAD, with D3's dispersion, relaxed 64 placings of 2 pairs of endings, and has a work of separation of 1.64 J/m² for this one", "Ag₂ZnSnS₄ ends, before relaxing and in one cell of its face, in SnS, S at 0.6 Å, Ag at 1.1 Å, S at 1.6 Å", "ScSi ends, before relaxing and in one cell of its face, in ScSi, ScSi at 0.8 Å, ScSi at 2.7 Å"], "other_endings": ["in the same DFT with Ag₂ZnSnS₄ ending in Ag, S at 0.5 Å, Zn at 0.8 Å, S at 1.1 Å, which ranks 0.13 J/m² behind: electron barrier 0.47 eV, hole barrier 0.85 eV, dipole −1.12 eV and work of separation 1.59 J/m², with a bare ionisation energy of 6.07 eV for Ag₂ZnSnS₄ and Si–S nearest across (its joined cell's furthest atom, of Zn, moved 1.32 Å; less sure, for a rearranged joined cell)", "another pair of endings ties with the first, in this ranking or in the potential's alone, so its values could have come first"], "bonding": "shortest distance across 2.19 Å (Si–S, the film's atom first); contacts within 1.17 times their covalent radii and 0.7 Å of both atoms' shortest: Si–S 5.4 per nm² at 2.19–2.28 Å, Sc–S 10.8 per nm² at 2.43–2.70 Å, Si–Ag 1.8 per nm² at 2.58 Å, Sc–Ag 1.8 per nm² at 3.11 Å", "structure": {"cell_A": [[5.451, 0.0, 0.0], [-2.725, 10.186, 0.0], [0.0, 0.0, 48.0]], "symbols": "Ag S Zn S Ag S Sn S Ag S Zn S Ag S Sn S Ag S Zn S Ag S Sn S Ag S Zn S Ag S Sn S Ag S Zn S Ag S Sn S Ag S Zn S Ag S Sn S Ag S Zn S Ag S Sn S Si Sc Sc Si Si Sc Sc Si Si Sc Sc Si Si Sc Sc Si Si Sc Sc Si Si Sc Sc Si Si Sc Sc Si Si Sc Sc Si Si Sc Sc Si Si Sc Sc Si", "substrate_atoms": 56, "positions_from_the_learned_potential_A": [[2.62, 3.3, 7.47], [1.03, 1.69, 6.87], [-0.5, 10.04, 7.71], [-1.35, 8.09, 7.19], [0.08, 6.88, 8.59], [4.27, 4.33, 8.75], [-0.1, 2.15, 8.98], [4.02, 0.12, 9.2], [3.09, 8.37, 9.47], [1.57, 6.3, 10.36], [2.74, 4.3, 10.56], [1.41, 2.41, 10.88], [2.74, 0.29, 11.37], [-1.4, 8.45, 11.91], [0.0, 6.5, 12.2], [4.05, 4.54, 12.49], [0.0, 2.5, 13.01], [4.12, 0.4, 13.5], [2.73, 8.68, 13.83], [1.4, 6.78, 14.16], [2.73, 4.69, 14.64], [1.33, 2.64, 15.16], [2.73, 0.69, 15.45], [-1.4, 8.92, 15.74], [0.0, 6.87, 16.27], [4.12, 4.77, 16.75], [0.0, 2.87, 17.08], [4.12, 0.97, 17.41], [2.73, 9.06, 17.89], [1.33, 7.02, 18.41], [2.73, 5.06, 18.7], [1.33, 3.11, 18.99], [2.73, 1.06, 19.52], [-1.33, 9.15, 20.0], [0.0, 7.25, 20.33], [-1.33, 5.35, 20.66], [0.0, 3.25, 21.14], [4.05, 1.2, 21.67], [2.73, 9.44, 21.96], [1.33, 7.48, 22.24], [2.73, 5.44, 22.77], [1.4, 3.34, 23.25], [2.77, 1.5, 23.57], [-1.26, 9.76, 23.88], [-0.33, 7.47, 24.15], [-1.38, 5.39, 24.9], [0.14, 3.54, 25.36], [3.92, 1.72, 25.66], [2.58, 9.84, 25.75], [1.52, 7.56, 25.97], [2.72, 5.74, 26.69], [1.37, 4.09, 27.57], [2.9, 1.93, 27.97], [-2.21, 9.88, 28.38], [0.61, 8.74, 27.88], [-1.28, 6.58, 28.39], [1.01, 5.38, 41.13], [3.79, 5.96, 40.83], [-0.29, 2.95, 40.31], [2.41, 3.6, 40.3], [3.61, 4.69, 38.46], [0.89, 5.29, 38.33], [2.18, 2.27, 37.76], [-0.55, 2.84, 37.6], [0.67, 4.01, 35.89], [3.37, 4.58, 35.74], [4.7, 1.57, 35.16], [1.94, 2.14, 35.01], [3.16, 3.32, 33.33], [0.44, 3.88, 33.15], [3.1, 5.95, 32.63], [4.42, 1.45, 32.48], [0.17, 2.57, 30.72], [2.91, 3.21, 30.64], [0.16, 5.17, 29.88], [2.81, 5.79, 29.96], [5.1, 0.28, 41.13], [2.43, 0.87, 40.83], [1.07, 8.04, 40.31], [-1.68, 8.69, 40.3], [-0.48, 9.79, 38.46], [4.98, 0.2, 38.33], [-1.91, 7.36, 37.76], [0.81, 7.93, 37.6], [2.03, 9.1, 35.89], [-0.72, 9.67, 35.74], [0.61, 6.66, 35.16], [3.31, 7.23, 35.01], [-0.93, 8.38, 33.27], [1.79, 8.97, 33.15], [1.69, 0.84, 32.59], [0.36, 6.51, 32.4], [1.53, 7.66, 30.7], [-1.23, 8.31, 30.45], [4.24, 0.19, 30.13], [1.63, 0.88, 29.87]], "relaxed_positions_A": [[2.62, 3.3, 7.47], [1.03, 1.69, 6.87], [-0.5, 10.04, 7.71], [-1.35, 8.09, 7.19], [0.08, 6.88, 8.59], [4.27, 4.33, 8.75], [-0.1, 2.15, 8.98], [4.02, 0.12, 9.2], [3.09, 8.37, 9.47], [1.57, 6.3, 10.36], [2.74, 4.3, 10.56], [1.41, 2.41, 10.88], [2.74, 0.29, 11.37], [-1.4, 8.45, 11.91], [0.0, 6.5, 12.2], [4.05, 4.54, 12.49], [0.0, 2.5, 13.01], [4.12, 0.4, 13.5], [2.73, 8.68, 13.83], [1.4, 6.78, 14.16], [2.73, 4.69, 14.64], [1.33, 2.64, 15.16], [2.73, 0.69, 15.45], [-1.4, 8.92, 15.74], [0.0, 6.87, 16.27], [4.12, 4.77, 16.75], [0.0, 2.87, 17.08], [4.12, 0.97, 17.41], [2.73, 9.06, 17.89], [1.33, 7.02, 18.41], [2.73, 5.06, 18.7], [1.33, 3.11, 18.99], [2.73, 1.06, 19.52], [-1.33, 9.15, 20.0], [0.0, 7.25, 20.33], [-1.33, 5.35, 20.66], [0.0, 3.25, 21.14], [4.05, 1.2, 21.67], [2.73, 9.44, 21.96], [1.33, 7.48, 22.24], [2.73, 5.44, 22.77], [1.4, 3.34, 23.25], [2.79, 1.54, 23.58], [-1.17, 9.68, 23.8], [-0.31, 7.27, 24.22], [-1.31, 5.14, 24.95], [0.41, 3.37, 25.57], [3.98, 1.54, 25.62], [3.1, 9.86, 25.93], [1.63, 7.66, 25.96], [2.93, 5.95, 26.64], [1.86, 4.61, 28.39], [2.71, 2.02, 27.77], [-2.45, 9.88, 28.49], [0.21, 9.14, 27.35], [-1.13, 6.83, 28.44], [0.89, 5.51, 41.15], [3.67, 6.09, 40.85], [-0.41, 3.08, 40.33], [2.29, 3.74, 40.32], [3.49, 4.83, 38.48], [0.77, 5.43, 38.35], [2.06, 2.4, 37.78], [-0.67, 2.97, 37.61], [0.54, 4.14, 35.91], [3.24, 4.72, 35.76], [4.57, 1.7, 35.18], [1.82, 2.27, 35.03], [3.04, 3.45, 33.32], [0.33, 3.98, 33.15], [2.99, 6.09, 32.58], [4.31, 1.58, 32.46], [0.01, 2.7, 30.68], [2.78, 3.36, 30.57], [0.08, 5.38, 30.05], [2.8, 5.99, 29.91], [4.98, 0.42, 41.15], [2.31, 1.0, 40.85], [0.95, 8.17, 40.33], [-1.8, 8.83, 40.32], [-0.6, 9.92, 38.48], [4.86, 0.33, 38.35], [-2.03, 7.49, 37.78], [0.69, 8.07, 37.61], [1.91, 9.24, 35.91], [-0.84, 9.81, 35.76], [0.48, 6.79, 35.18], [3.18, 7.37, 35.03], [-1.04, 8.54, 33.28], [1.68, 9.09, 33.17], [1.58, 0.99, 32.56], [0.25, 6.67, 32.43], [1.46, 7.81, 30.71], [-1.26, 8.49, 30.47], [4.03, 0.33, 30.11], [1.45, 1.01, 29.77]], "largest_force_eV_per_A": 0.029}, "notes_on_the_results": {"warnings": ["The Fermi level has reached r²SCAN's own valence band, whose carriers hold it back, so the barriers are less sure. The edges are read just behind the relaxed atoms.", "The joined cell has rearranged, moving an atom of Sn in Ag₂ZnSnS₄ by 1.6 Å, and another search could end elsewhere."]}, "run_times": ["structure search with the learned potential PET-MAD and D3 (96 atoms): 257 s on 16 vCPUs (Intel Xeon).", "r²SCAN+rVV10 potentials and edges of a bulk crystal in our DFT code (8 atoms): 5 s on 16 vCPUs (AMD EPYC).", "HSE06 band edges of a bulk crystal in our DFT code (8 atoms): 12 s on 16 vCPUs (AMD EPYC).", "r²SCAN+rVV10 relaxation of a slab in our DFT code, 5 runs (40 to 96 atoms): 28 to 266 s each on 16 vCPUs (AMD EPYC).", "r²SCAN+rVV10 single point of a slab in our DFT code, 5 runs (40 to 96 atoms): 38 to 243 s each on 16 vCPUs (AMD EPYC, Intel Xeon)."]}